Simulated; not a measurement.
{"series": "Adsorption of the fluoromethanes on bare bixbyite In₂O₃(111)", "what_changes": "the number of F", "about": "These values are gathered from the members' own records, and the series may have further members that aren't given here. A pair of members is compared in the methods that have both. The methods disagree on it if two put it in opposite orders, each by more than any stated margin, and it's otherwise too close to tell if one is within that margin. Signs are counted likewise. A percentage is null where the mean size is within the margin. Agreement between methods doesn't show that they're right.", "quantities": [{"quantity": "adsorption energy, in eV", "methods_and_checks": ["Plane-wave PAW DFT, with one adsorbate in a periodic slab's cell. A learned potential proposed the poses, r²SCAN+rVV10 relaxed the best, and the other functionals took its lowest structure, which they relaxed again on metals and left as it was elsewhere, so another form may be lower in them. Each value is for the lowest structure found in which the adsorbate stays whole, counted from the clean slab and the free adsorbate, and is negative for binding. A member that reacted in every start, or in effect in its lowest structure, is missing. Reactions weren't searched for and no barrier was calculated, so a member with no remark on a lower product may be only metastable too. Members can also differ in their cell, as each one's coverage shows, and unlike surfaces in their slab's thickness and in how fully they're ended."], "members": [{"member": "CH4", "note": "0.6 per nm²; no bond to the surface", "r²SCAN+rVV10": -0.32, "rev-vdW-DF2": -0.22, "RPBE-D3": -0.25, "HSE06-D3": -0.31, "ωB97M-V": -0.32}, {"member": "CHF3", "note": "0.6 per nm²; F partly bonded to the surface's In at 2.65 Å; its class is unchecked against measurements", "r²SCAN+rVV10": -0.63, "rev-vdW-DF2": -0.43, "RPBE-D3": -0.34, "HSE06-D3": -0.5, "ωB97M-V": -0.63}, {"member": "CF4", "note": "0.6 per nm²; no bond to the surface; its class is unchecked against measurements", "r²SCAN+rVV10": -0.37, "rev-vdW-DF2": -0.19, "RPBE-D3": -0.12, "HSE06-D3": -0.23, "ωB97M-V": -0.34}], "agreement": {"margin": 0.05, "all methods": {"on_each_member's_sign": {"agree": 3, "disagree": 0}, "on_each_pair's_order": {"agree": 2, "disagree": 0, "too_close_to_tell": 1}}, "rev-vdW-DF2 against r²SCAN+rVV10": {"on_each_member's_sign": {"agree": 3, "disagree": 0}, "on_each_pair's_order": {"agree": 2, "disagree": 0, "too_close_to_tell": 1}, "mean_difference": 0.16, "mean_absolute_difference_as_percent_of_the_mean_size": 36.4, "mean_absolute_difference_in_changes_between_members_as_percent_of_their_mean_size": 32.3}, "RPBE-D3 against r²SCAN+rVV10": {"on_each_member's_sign": {"agree": 3, "disagree": 0}, "on_each_pair's_order": {"agree": 2, "disagree": 0, "too_close_to_tell": 1}, "mean_difference": 0.203, "mean_absolute_difference_as_percent_of_the_mean_size": 46.2, "mean_absolute_difference_in_changes_between_members_as_percent_of_their_mean_size": 71.0}, "HSE06-D3 against r²SCAN+rVV10": {"on_each_member's_sign": {"agree": 3, "disagree": 0}, "on_each_pair's_order": {"agree": 2, "disagree": 0, "too_close_to_tell": 1}, "mean_difference": 0.0933, "mean_absolute_difference_as_percent_of_the_mean_size": 21.2, "mean_absolute_difference_in_changes_between_members_as_percent_of_their_mean_size": 41.9}, "ωB97M-V against r²SCAN+rVV10": {"on_each_member's_sign": {"agree": 3, "disagree": 0}, "on_each_pair's_order": {"agree": 2, "disagree": 0, "too_close_to_tell": 1}, "mean_difference": 0.01, "mean_absolute_difference_as_percent_of_the_mean_size": 2.3, "mean_absolute_difference_in_changes_between_members_as_percent_of_their_mean_size": 9.7}}}]}